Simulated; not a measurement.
{"formula": "TiNi12Si3", "space_group": "P4/mmm", "property": "plasma frequency and Fermi velocity", "method": {"name": "r²SCAN", "program": "The DFT code and BoltzTraP2 26.3.1", "known_error": "In our tests on 28 metals, its plasma frequencies missed the measured ones by 13% in the median and were mostly too high, most of all in the magnets Fe and FeSn, at 1.7 and 2.6 times the measured."}, "notes": ["BoltzTraP2 interpolated the bands from 784 irreducible k-points. The sums over the Fermi surface are at 300 K, without spin–orbit coupling. The plasma frequency is Drude's, unscreened. All electrons are taken to have one mean free path λ, which isn't calculated. Correlations that make electrons heavier are left out."], "values": {"plasma_frequency_eV": 1.84, "rms_fermi_velocity_1e5_m_per_s": 1.64, "resistivity_times_mean_free_path_1e-16_ohm_m2": 27.2, "lowest_plasma_frequency_eV": 1.6, "highest_plasma_frequency_eV": 1.95, "resistivity_times_mean_free_path_along_best_axis_1e-16_ohm_m2": 25.6, "resistivity_times_mean_free_path_along_worst_axis_1e-16_ohm_m2": 31.2}, "structure": {"cell": {"a": 3.499, "c": 13.908}, "sites": [["Ti", "1a", 0, 0, 0], ["Ni", "1c", 0.5, 0.5, 0], ["Ni", "1d", 0.5, 0.5, 0.5], ["Ni", "2h", 0.5, 0.5, 0.2541], ["Ni", "4i", 0, 0.5, 0.1309], ["Ni", "4i", 0, 0.5, 0.3766], ["Si", "1b", 0, 0, 0.5], ["Si", "2g", 0, 0, 0.2534]], "relaxed_in": "r²SCAN", "starting_structure": "a guess, made by putting other elements into another crystal's structure, and relaxing or resizing it with learned potentials"}, "ground_state": {"method": "r²SCAN", "program": "dft", "energy_above_hull_meV_per_atom": 5, "magnetic_order": "none"}, "notes_on_the_results": {"notes": ["The plasma frequency is 1.95 eV in the ab plane and 1.60 along c, with a root mean square of 1.84. On their own k-mesh, these sums have 0.51 states per eV and atom at the Fermi level.", "The resistivity times λ is 25.6 × 10⁻¹⁶ Ω m² in the ab plane and 31.2 along c, with a harmonic mean of 27.2."]}, "run_times": {"this_property": ["r²SCAN single point with band energies, 8 runs (16 atoms, 256 k-points): from 14 s (bands at 63 k-points) to 37 s (bands at 392 k-points) on 16 vCPUs, summing to 3.0 min.", "BoltzTraP2, band interpolation and Boltzmann transport, 4 runs (16 atoms): from 3 s (15 bands, 63 irreducible k-points) to 8 s (14 bands, 784 irreducible k-points) on 4 vCPUs (Intel Xeon), summing to 19 s.", "Together these used 49 vCPU-minutes."]}}